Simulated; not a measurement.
{"property": "local vibrational modes of a defect", "host": "4H-SiC", "formula": "SiC", "defect": "Cl on a site of C paired with Si on a site of C", "symbol": "Cl_C–Si_C", "charge": "+2", "space_group_of_the_host": "P6_3mc", "series": ["Local modes of Si on a site of C paired with another defect, in 4H-SiC", "Local modes of Cl_C–Si_C in 4H-SiC, by charge", "Local modes of Cl_C–Si_C(+2) across hosts"], "method": "Every value is calculated by DFT, and not measured, in the plane-wave PAW program VASP 6.6.1, and is in the meta-GGA r²SCAN unless it's under another method's name. The cell has 96 sites, on the lattice of r²SCAN in our DFT code, with one mean-value k-point, a cutoff of 500 eV and the PAW files C_GW_new, Cl_GW and Si. Its charge has a uniform background, and its forces no correction for that. Each run began with a rough one in PBEsol, from neutral atoms, whose mismatch in charge can set off a BRMIX warning there. The form and spin that it starts from were the lowest at this charge in HSE06, in a search of many sites, shapes and spins in our DFT code, on an earlier build, in which this charge is stable for some Fermi levels. That leaves out states whose carrier spreads into the host's bands. Such a search misses a lower form in about 4% of cases. r²SCAN relaxed that start, and moved the light atom (Si#1) by ±0.02 Å along three axes. The other force constants began as the perfect supercell's in r²SCAN, with guessed springs for new bonds. Those that a local mode needs were then calculated, by further moves along it, until at least 95% of it lay along calculated moves. That analysis is by our own code. To compare methods, the screened hybrid HSE06 and the GGAs PBEsol and RPBE were each set to relax the defect in that cell, and to move it there along the highest of those modes, up to three (only the highest of a degenerate set), allowing for a small change in their shape. All keep that one lattice. Each method's own would change its values. There is no dispersion term, spin–orbit coupling, temperature or zero-point expansion of the lattice.", "lab_check": "For modes of heavier atoms, r²SCAN passed a check against 45 measured lines in semiconductors, with none in an oxide. It found no mode for one. Its harmonic values of the rest were 2.0% off on average and 9% at worst, and its changes between defects in one host were 8% off, with the right sign in 269 of the 270 that were over 3%. HSE06 was about 2% off, and PBEsol and RPBE 3 to 4% too low. Over both H and heavier atoms, 45 isotope shifts were 4.6% off. Most of the measured lines were read in abstracts, reviews and tables, and no mode in a gap of the host's bands was among them.", "known_error": "In 95 defects in oxides, nitrides and other crystals with wide gaps, a cell of about twice this size changed local modes by 0.5% on average and 2.6% at most, but for one that relaxed otherwise. A 2×2×2 k-mesh changed those of about 120 defects by 0.2% on average and 3% at most. Harder PAW files at 950 eV changed 115 defects' modes by 0.5% on average and 7% at most. Moving every atom changed three defects' by at most 0.2%. A mode near a band's edge can count as local in one cell and not in another, and one can be missed if it's weakly localised, above all in a gap, or if it lies mostly on a displaced neighbour. Under 1,000 cm⁻¹ HSE06's values, which come from its forces, are now and then rough. ", "definitions": "A local mode here lies outside the perfect crystal's phonon bands (over 1% above their top, or in a gap and 2.5% clear of them), and has at least 30% of its kinetic energy on the light atoms and their neighbours. The defect's other atoms may have modes of their own, which are given apart, and only where they were calculated and lie over 2% above the bands. The point group is that of the atoms within about 3 Å of the defect, to 0.05 Å. Modes that it makes degenerate are given as one, at their mean, since the cell's shape and its k-points can split them, and can lower the point group too. Wavenumbers are harmonic unless they're called anharmonic, and are for each element's commonest isotope. Whether a mode shows in infrared absorption or Raman scattering isn't calculated. A light atom's force constants and own wavenumbers are with every other atom held, along its three principal axes, and aren't lines of a spectrum. Its quartiles are those of the wavenumbers among which its kinetic energy along that axis is shared once all atoms move. Inside the host's bands these are rough, since they rest mostly on the perfect crystal's force constants, and are no sharp lines. A small v is a vacancy.", "structure_in_r²SCAN": {"shape": "One Cl lies on a 4-fold site of C, with 4 Si at 2.23 to 2.50 Å. One Si lies on a 4-fold site of C, with 4 Si at 2.12 to 2.16 Å. Those two atoms are 3.16 Å apart.", "point_group": "Cs", "atoms_Å": {"Si#1": "0.000 0.000 0.000", "Si#2": "1.815 1.052 0.297", "Si#3": "0.056 -2.018 0.708", "Si#4": "-1.720 1.059 0.709", "Si#5": "0.051 0.036 -2.160", "Si#6": "-0.447 -0.262 3.334", "Cl#7": "1.608 0.927 2.552"}, "largest_force_left_eV/Å": 0.005}, "electrons_in_r²SCAN": {"net_spin_μB": 1, "moments_in_the_atoms'_spheres_μB": {"Si#6": 0.14}, "least_gap_within_one_spin_at_the_k_point_eV": 1.15, "energies_of_other_net_spins_above_it_unrelaxed_eV": {"3 μB": 2.6}}, "top_of_the_host's_phonon_bands_in_r²SCAN": "956 cm⁻¹, from the force constants of a perfect cell of 160 sites. Those lack the long-range field of the longest longitudinal optical waves, which may lie higher, or in a gap. Without that field a gap among the optical bands can also close, and a mode in it then isn't listed.", "local_modes": [{"r²SCAN_wavenumber_cm⁻¹": 700, "degeneracy": 1, "lies": "in the gap between the host's phonon bands, from 627 to 740 cm⁻¹", "shares_of_its_kinetic_energy": {"Si#1": 0.46, "Si#2": 0.14, "Si#3": 0.1, "Si#4": 0.05, "Si#5": 0.04}, "moves_for_a_longest_of_1": {"Si#1": "-0.72 -0.53 0.44", "Si#2": "0.46 0.27 0.11", "Si#3": "0.02 0.43 -0.18", "Si#4": "0.28 -0.13 -0.14", "Si#5": "0.05 0.03 -0.28"}, "changes_of_bonds_with_those_moves": {"Si#1–Si#2": 1.37, "Si#1–Si#3": -1.09, "Si#1–Si#4": -0.8, "Si#1–Si#5": 0.75}, "direction_of_Si#1's_move": "64° from the c axis", "isotopes_in_r²SCAN": [{"change": "³⁰Si in place of ²⁸Si at Si#1", "wavenumber_cm⁻¹": 689, "shift_cm⁻¹": -11.0}], "by_method_cm⁻¹": {"r²SCAN": 700, "HSE06": 698, "PBEsol": 678, "RPBE": 686}, "methods'_range_as_%_of_their_mean": 3.1}, {"r²SCAN_wavenumber_cm⁻¹": 687, "degeneracy": 1, "lies": "in the gap between the host's phonon bands, from 627 to 740 cm⁻¹", "shares_of_its_kinetic_energy": {"Si#1": 0.44, "Si#4": 0.2, "Si#3": 0.16}, "moves_for_a_longest_of_1": {"Si#1": "0.59 -0.81 -0.05", "Si#2": "-0.07 -0.02 -0.01", "Si#3": "-0.03 0.58 -0.18", "Si#4": "-0.55 0.35 0.22", "Si#5": "-0.03 0.03 0.05", "Si#6": "0.03 -0.05 -0.01"}, "changes_of_bonds_with_those_moves": {"Si#1–Si#2": -0.16, "Si#1–Si#3": -1.37, "Si#1–Si#4": 1.57, "Si#1–Si#5": -0.1}, "direction_of_Si#1's_move": "87° from the c axis", "isotopes_in_r²SCAN": [{"change": "³⁰Si in place of ²⁸Si at Si#1", "wavenumber_cm⁻¹": 676, "shift_cm⁻¹": -10.2}], "by_method_cm⁻¹": {"r²SCAN": 687, "HSE06": 686, "PBEsol": 666, "RPBE": 675}, "methods'_range_as_%_of_their_mean": 3.0}], "light_atoms_in_r²SCAN": [{"atom": "Si#1", "neighbours_Å": {"Si#2": 2.119, "Si#3": 2.14, "Si#4": 2.141, "Si#5": 2.161}, "principal_axes": [{"axis": "-0.75 -0.51 0.42", "force_constant_eV/Å²": 32.0, "own_wavenumber_cm⁻¹": 557, "quartiles_cm⁻¹": [240, 700, 700]}, {"axis": "-0.55 0.84 0.02", "force_constant_eV/Å²": 29.3, "own_wavenumber_cm⁻¹": 534, "quartiles_cm⁻¹": [230, 600, 690]}, {"axis": "-0.36 -0.21 -0.91", "force_constant_eV/Å²": 23.2, "own_wavenumber_cm⁻¹": 474, "quartiles_cm⁻¹": [210, 420, 640]}]}], "bonds_by_method_Å": {"mean from Si#1 to Si#2, Si#3, Si#4 and Si#5": {"r²SCAN": 2.14, "HSE06": 2.143, "PBEsol": 2.148, "RPBE": 2.145}}, "host_crystal": {"primitive_cell_Å": ["3.0779 0.0000 0.0000", "-1.5390 2.6655 0.0000", "0.0000 0.0000 10.0772"], "supercell_matrices": {"96 sites": [[4, 2, 0], [-2, 2, 0], [1, 2, 1]]}}, "run_times": ["r²SCAN relaxation, force constants and local modes, in VASP, in the small cell (96 atoms): 2,935 s on 16 vCPUs (AMD EPYC).", "HSE06 relaxation and displacements, in VASP, in the small cell (96 atoms): 2,273 s on 32 vCPUs (AMD EPYC).", "PBEsol relaxation and displacements, in VASP, in the small cell (96 atoms): 1,032 s on 16 vCPUs (Intel Xeon).", "RPBE relaxation and displacements, in VASP, in the small cell (96 atoms): 661 s on 16 vCPUs (AMD EPYC).", "r²SCAN single point at another spin, in VASP, in the small cell (96 atoms): 99 s on 16 vCPUs (AMD EPYC)."]}